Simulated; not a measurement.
{"material": "Pnma PtSi(101) on P2/c MgWO₄(010)", "family": "metals on semiconductors and insulators", "design": {"substrate": "MgWO4", "film": "PtSi", "fit": 1}, "method": "One abrupt interface between two stoichiometric slabs in vacuum, at 0 K, with the film strained to the substrate. Indices are on the axes of each space group's standard setting. Each crystal was relaxed beforehand in r²SCAN+rVV10 in VASP. The learned potential PET-MAD ranked its faces and endings, and with D3 chose the arrangement, and but for magnetic metals and some other magnets set the film's thinning and inner displacements and each slab's far face, which DFT holds as they are. r²SCAN+rVV10 in our DFT code (PAW, 480 eV, dipole correction) relaxed up to 6 Å on each side of the interface, and the same atoms of each slab alone, for up to three pairs of endings. The values are those of the pair with the highest work of separation less the cost of its two cuts, which is the potential's less what the bare slabs gain in DFT. Band edges are those of the unstrained bulk crystals in HSE06, plus any spin–orbit shift from r²SCAN in VASP, lined up by the atoms' potentials in each slab's middle, and followed to the interface along any field there.", "check_against_measurements": {"summary": "The barriers were compared with published measurements on 249 pairs, whatever face was measured and with a pair's two barriers related by its measured gap, and were 0.45 eV off for electrons and 0.53 for holes (root mean square), with the largest misses on wide gaps. Their differences between two substrates under one metal beat predicting none, though for electrons only narrowly without the gaps of over 5 eV, but those between two metals on one substrate didn't: they were 0.44 eV off against 0.38, though 70% of those measured at 0.2 eV or more had the right sign. The works were compared with those of 62 pairs, mostly from liquid drops on ceramics or glass and then raised by 28% (the median by which the solid metals' calculated surface energies exceed their liquids' measured surface tensions), and were 0.76 J/m² too high on average, most of all on nitrides, SiC and diamond, and their differences were worse than predicting none (1.04 against 0.54 J/m²). The dipole is unchecked. Where two metals' barriers were calculated to differ by 0.65 eV or more, the measured difference was typically a third of that, so a ranking of metals is the calculation's, and may not hold in real contacts. The 25 electron barriers that were calculated at 0.6 eV or less, with 1.5 eV or more for holes, were 0.5 eV too low on average. About a fifth of the library was added after this comparison: most of its magnets, ordered alloys and semimetals, every crystal of over 24 atoms, and those with Pr, Nd or a noble gas. Eleven electron barriers with those metals, seven of them Cr's, were then 0.77 eV off, or 0.43 without Cr on BN, which was 2.2 eV too low. Three more were stopped unfinished.", "properties": {"electron barrier": {"bar": "missed, with an error in a change of substrate of 0.63 eV, against a bar of 0.40 and 1.31 for predicting no change", "least_change_taken_as_resolved": "0.65 eV"}, "hole barrier": {"bar": "missed, with an error in a change of substrate of 0.80 eV, against a bar of 0.40 and 1.71 for predicting no change", "least_change_taken_as_resolved": "0.8 eV"}}, "failed": {"a barrier's change between two metals on one substrate": "an error of 0.44 eV, against a bar of 0.40 and 0.38 for predicting no change", "work of separation": "an error in a change of 1.04 J/m², against a bar of 0.45 and 0.54 for predicting no change"}}, "known_limit": "Against measurements of liquid metals on crystals with a gap, this method's works of separation did worse than predicting no change. They are those of ideal, clean faces, and can be many times the measured ones, above all on diamond, SiC and nitrides.", "warnings": ["Nothing tests how far the two crystals would react in time, or whether this interface could be grown. Other faces, endings or oxygen contents can give very different values."], "substrate": {"formula": "MgWO4", "space_group": "P2/c", "lattice_lengths_A": [4.658, 5.651, 4.908], "face": "(010)", "cells_in_the_ending": 1, "outer_planes_before_relaxing": "MgO₂, W at 1.1 Å, O₂ at 1.5 Å, O₂ at 2.7 Å", "on_the_relaxed_bare_face": "each element's outermost atom lies at a depth of 0.0 Å for O, 0.5 Å for Mg and 1.1 Å for W", "hse06_gap_eV": 4.81, "r2scan_rvv10_gap_without_spin_orbit_coupling_eV": 3.78, "spin_orbit_coupling_included": true, "bare_ionisation_energy_eV": 7.97, "bare_electron_affinity_eV": 3.16}, "film": {"formula": "PtSi", "space_group": "Pnma", "lattice_lengths_A": [5.611, 3.606, 5.932], "face": "(101)", "cells_in_the_ending": 1, "outer_planes_before_relaxing": "Pt₂Si, Si at 0.9 Å, Si at 1.7 Å, Pt₂Si at 2.5 Å", "on_the_relaxed_bare_face": "each element's outermost atom lies at a depth of 0.0 Å for Si and 0.1 Å for Pt", "note": "The lattice lengths are the unstrained crystal's, and the bare levels the strained film's.", "bare_work_function_eV": 5.13}, "fit": "3 cells of PtSi(101) on 4 of MgWO₄(010), with [11-1] along [100], in 91.4 Å² and 264 atoms; the film is strained by +4.4% and −0.8% in the plane and −1.1% along its normal", "values": {"electron_barrier_eV": 0.67, "hole_barrier_eV": 4.14, "work_of_separation_J_per_m2": 0.67, "shortest_distance_across_A": 1.79, "interface_dipole_eV": 1.3}, "standard_errors": {}, "definitions": {"electron_barrier_eV": "The substrate's conduction edge less the Fermi level.", "hole_barrier_eV": "The Fermi level less the substrate's valence edge.", "work_of_separation_J_per_m2": "The energy to part the interface into two relaxed slabs, with the film still strained.", "shortest_distance_across_A": "The shortest distance between an atom of the substrate and one of the film.", "interface_dipole_eV": "How far joining raises the film's levels against the substrate's, from where a common vacuum level puts them."}, "search": ["the learned potential PET-MAD, with D3's dispersion, relaxed 32 placings, and has a work of separation of 0.73 J/m² for this one", "MgWO₄ ends, before relaxing and in one cell of its face, in MgO₂, W at 1.1 Å, O₂ at 1.5 Å, O₂ at 2.7 Å", "PtSi ends, before relaxing and in one cell of its face, in Pt₂Si, Si at 0.9 Å, Si at 1.7 Å, Pt₂Si at 2.5 Å"], "other_endings": [], "bonding": "shortest distance across 1.79 Å (Si–O, the film's atom first); contacts within 1.17 times their covalent radii and 0.7 Å of both atoms' shortest: Si–O 2.2 per nm² at 1.79–1.82 Å, Pt–O 1.1 per nm² at 2.34 Å, Pt–Mg 4.4 per nm² at 2.92–3.21 Å", "structure": {"cell_A": [[-9.316, 0.0, 0.0], [4.583, -9.815, 0.0], [0.0, 0.0, 48.0]], "symbols": "O O Mg W O O O O W Mg O O O O Mg W O O O O W Mg O O O O Mg W O O O O W Mg O O O O Mg W O O O O W Mg O O O O Mg W O O O O W Mg O O O O Mg W O O O O W Mg O O O O Mg W O O O O W Mg O O O O Mg W O O O O W Mg O O O O Mg W O O O O W Mg O O O O Mg W O O O O W Mg O O O O Mg W O O O O W Mg O O O O Mg W O O O O W Mg O O O O Mg W O O O O W Mg O O O O Mg W O O O O W Mg O O O O Mg W O O O O W Mg O O O O Mg W O O O O W Mg O O Pt Pt Si Si Si Si Pt Pt Pt Pt Si Si Si Si Pt Pt Pt Pt Si Si Si Si Pt Pt Pt Pt Si Si Si Si Pt Pt Pt Pt Si Si Si Si Pt Pt Pt Pt Si Si Si Si Pt Pt Pt Pt Si Si Si Si Pt Pt Pt Pt Si Si Si Si Pt Pt Pt Pt Si Si Si Si Pt Pt", "substrate_atoms": 192, "positions_from_the_learned_potential_A": [[-3.46, -0.33, 7.01], [-1.23, -2.11, 7.01], [-4.69, -3.67, 7.56], [-2.35, -1.22, 8.07], [-3.38, -2.71, 8.59], [-1.34, -4.63, 8.59], [-1.32, -2.17, 9.78], [-3.36, -0.28, 9.77], [-2.36, -3.68, 10.24], [-0.01, -1.23, 11.04], [-1.17, -4.43, 11.35], [-3.55, -2.93, 11.34], [-3.53, -0.48, 12.7], [-1.14, -1.97, 12.7], [-4.69, -3.68, 12.98], [-2.34, -1.23, 13.81], [-3.36, -2.77, 14.24], [-1.35, -4.59, 14.24], [-1.33, -2.14, 15.45], [-3.35, -0.32, 15.45], [-2.36, -3.68, 15.88], [-0.01, -1.23, 16.71], [-1.16, -4.43, 16.99], [-3.55, -2.94, 16.99], [-3.53, -0.48, 18.36], [-1.14, -1.97, 18.36], [-4.69, -3.68, 18.63], [-2.34, -1.23, 19.47], [-3.36, -2.77, 19.89], [-1.35, -4.59, 19.89], [-1.33, -2.14, 21.1], [-3.35, -0.32, 21.1], [-2.36, -3.68, 21.53], [-0.01, -1.23, 22.36], [-1.16, -4.43, 22.64], [-3.55, -2.94, 22.64], [-3.54, -0.49, 24.02], [-1.15, -1.97, 24.02], [-4.68, -3.69, 24.27], [-2.34, -1.22, 25.11], [-3.36, -2.75, 25.58], [-1.34, -4.57, 25.54], [-1.28, -2.14, 26.77], [-3.37, -0.31, 26.77], [-2.31, -3.67, 27.2], [0.03, -1.24, 27.96], [-1.17, -4.49, 28.27], [-3.43, -2.84, 28.36], [1.16, -5.24, 7.01], [-5.92, -7.02, 7.01], [-0.07, -8.58, 7.56], [2.27, -6.13, 8.07], [1.24, -7.62, 8.59], [3.28, -9.54, 8.59], [3.3, -7.08, 9.78], [1.26, -5.19, 9.77], [2.26, -8.59, 10.24], [-4.7, -6.13, 11.04], [3.45, -9.34, 11.35], [1.07, -7.84, 11.34], [1.09, -5.39, 12.7], [-5.84, -6.88, 12.7], [-0.07, -8.59, 12.98], [2.28, -6.13, 13.81], [1.26, -7.68, 14.24], [3.27, -9.5, 14.24], [-6.03, -7.04, 15.45], [1.28, -5.23, 15.45], [2.26, -8.59, 15.88], [-4.7, -6.13, 16.71], [3.46, -9.33, 16.99], [1.07, -7.84, 16.99], [1.09, -5.39, 18.36], [-5.84, -6.88, 18.36], [-0.07, -8.59, 18.63], [2.28, -6.13, 19.47], [1.26, -7.68, 19.89], [3.27, -9.5, 19.89], [-6.03, -7.04, 21.1], [1.28, -5.23, 21.1], [2.26, -8.59, 21.53], [-4.7, -6.13, 22.36], [3.46, -9.33, 22.64], [1.07, -7.84, 22.64], [1.09, -5.38, 24.06], [-5.85, -6.88, 24.01], [-0.05, -8.58, 24.22], [2.27, -6.18, 25.13], [1.24, -7.69, 25.55], [3.27, -9.51, 25.55], [3.3, -7.09, 26.74], [1.28, -5.25, 26.85], [2.27, -8.62, 27.23], [-4.77, -6.09, 27.81], [3.4, -9.48, 28.31], [1.17, -7.75, 28.32], [-8.12, -0.33, 7.01], [-5.89, -2.11, 7.01], [-0.03, -3.67, 7.56], [-7.0, -1.22, 8.07], [-8.04, -2.71, 8.59], [-6.0, -4.63, 8.59], [-5.98, -2.17, 9.78], [-8.02, -0.28, 9.77], [-7.01, -3.68, 10.24], [-4.67, -1.23, 11.04], [-5.83, -4.43, 11.35], [1.11, -2.93, 11.34], [-8.19, -0.48, 12.7], [-5.8, -1.97, 12.7], [-0.03, -3.68, 12.98], [-7.0, -1.23, 13.81], [1.29, -2.77, 14.24], [-6.01, -4.59, 14.24], [-5.99, -2.14, 15.45], [-8.0, -0.32, 15.45], [-7.02, -3.68, 15.88], [-4.67, -1.23, 16.71], [-5.82, -4.43, 16.99], [1.1, -2.94, 16.99], [-8.19, -0.48, 18.36], [-5.8, -1.97, 18.36], [-0.03, -3.68, 18.63], [-7.0, -1.23, 19.47], [1.29, -2.77, 19.89], [-6.01, -4.59, 19.89], [-5.99, -2.14, 21.1], [-8.0, -0.32, 21.1], [-7.02, -3.68, 21.53], [-4.67, -1.23, 22.36], [-5.82, -4.43, 22.64], [1.1, -2.94, 22.64], [-8.19, -0.49, 24.04], [-5.81, -1.98, 24.05], [-0.04, -3.68, 24.23], [-6.99, -1.22, 25.14], [1.29, -2.78, 25.58], [-5.99, -4.63, 25.62], [-5.99, -2.13, 26.79], [-8.0, -0.3, 26.78], [-7.07, -3.67, 27.13], [-4.64, -1.24, 27.97], [-5.82, -4.4, 28.38], [1.14, -2.92, 28.32], [-3.5, -5.24, 7.01], [-1.27, -7.02, 7.01], [-4.73, -8.58, 7.56], [-2.38, -6.13, 8.07], [-3.42, -7.62, 8.59], [-1.38, -9.54, 8.59], [-1.36, -7.08, 9.78], [-3.4, -5.19, 9.77], [-2.39, -8.59, 10.24], [-0.05, -6.13, 11.04], [-1.21, -9.34, 11.35], [-3.59, -7.84, 11.34], [-3.57, -5.39, 12.7], [-1.18, -6.88, 12.7], [-4.72, -8.59, 12.98], [-2.38, -6.13, 13.81], [-3.4, -7.68, 14.24], [-1.39, -9.5, 14.24], [-1.37, -7.04, 15.45], [-3.38, -5.23, 15.45], [-2.39, -8.59, 15.88], [-0.05, -6.13, 16.71], [-1.2, -9.33, 16.99], [-3.59, -7.84, 16.99], [-3.57, -5.39, 18.36], [-1.18, -6.88, 18.36], [-4.72, -8.59, 18.63], [-2.38, -6.13, 19.47], [-3.4, -7.68, 19.89], [-1.39, -9.5, 19.89], [-1.37, -7.04, 21.1], [-3.38, -5.23, 21.1], [-2.39, -8.59, 21.53], [-0.05, -6.13, 22.36], [-1.2, -9.33, 22.64], [-3.59, -7.84, 22.64], [-3.57, -5.39, 24.02], [-1.18, -6.88, 24.03], [-4.73, -8.58, 24.26], [-2.36, -6.1, 25.12], [-3.4, -7.65, 25.57], [-1.38, -9.48, 25.54], [-1.34, -7.02, 26.78], [-3.37, -5.19, 26.78], [-2.34, -8.58, 27.12], [-0.07, -6.17, 28.09], [-1.21, -9.37, 28.23], [-3.53, -7.72, 28.32], [-1.51, -9.75, 40.93], [1.89, -6.63, 40.86], [-3.69, -8.83, 40.99], [-0.28, -7.66, 40.33], [2.34, -8.41, 39.46], [-6.7, -0.52, 38.77], [0.22, -9.46, 38.59], [-4.36, -9.36, 38.51], [2.44, -8.4, 37.04], [-2.07, -8.5, 36.98], [0.16, -7.47, 36.86], [-4.34, -9.4, 36.16], [-6.21, -0.46, 35.4], [1.63, -8.85, 34.7], [-8.48, -1.38, 34.59], [-0.64, -7.91, 34.51], [-6.26, -0.41, 33.05], [1.64, -6.93, 32.88], [-3.92, -9.28, 32.82], [-0.57, -7.97, 32.12], [2.08, -8.79, 31.26], [-7.06, -0.93, 30.75], [-4.71, -0.0, 30.72], [-4.72, -9.67, 30.65], [-4.57, -3.21, 40.93], [-1.17, -0.09, 40.86], [-6.74, -2.29, 40.99], [-3.34, -1.12, 40.33], [-0.71, -1.87, 39.46], [-5.17, -3.79, 38.77], [-2.84, -2.91, 38.59], [-7.41, -2.81, 38.51], [-0.61, -1.86, 37.04], [-5.12, -1.96, 36.98], [-2.89, -0.93, 36.86], [-7.39, -2.86, 36.16], [-4.68, -3.73, 35.4], [-1.46, -2.32, 34.74], [-6.98, -4.64, 34.56], [-3.77, -1.33, 34.54], [-4.68, -3.7, 33.1], [-1.49, -0.47, 33.01], [-6.97, -2.79, 32.84], [-3.67, -1.49, 32.14], [-1.11, -2.19, 31.24], [-5.63, -4.36, 30.15], [-3.41, -3.25, 30.62], [-7.73, -3.28, 30.71], [-3.04, -6.48, 40.93], [0.36, -3.36, 40.86], [-5.21, -5.56, 40.99], [-1.81, -4.39, 40.33], [0.81, -5.14, 39.46], [-3.65, -7.07, 38.77], [-1.31, -6.19, 38.59], [-5.88, -6.09, 38.51], [0.91, -5.13, 37.04], [-3.6, -5.23, 36.98], [-1.37, -4.2, 36.86], [-5.86, -6.13, 36.16], [-3.15, -7.0, 35.4], [0.09, -5.59, 34.68], [-5.43, -7.91, 34.57], [-2.22, -4.64, 34.55], [-3.14, -6.98, 33.1], [-0.08, -3.64, 32.98], [-5.36, -6.01, 32.77], [-2.27, -4.69, 32.1], [0.48, -5.43, 31.31], [-3.69, -7.58, 30.07], [-1.63, -6.49, 30.7], [-5.86, -6.76, 30.59]], "relaxed_positions_A": [[-3.46, -0.33, 7.01], [-1.23, -2.11, 7.01], [-4.69, -3.67, 7.56], [-2.35, -1.22, 8.07], [-3.38, -2.71, 8.59], [-1.34, -4.63, 8.59], [-1.32, -2.17, 9.78], [-3.36, -0.28, 9.77], [-2.36, -3.68, 10.24], [-0.01, -1.23, 11.04], [-1.17, -4.43, 11.35], [-3.55, -2.93, 11.34], [-3.53, -0.48, 12.7], [-1.14, -1.97, 12.7], [-4.69, -3.68, 12.98], [-2.34, -1.23, 13.81], [-3.36, -2.77, 14.24], [-1.35, -4.59, 14.24], [-1.33, -2.14, 15.45], [-3.35, -0.32, 15.45], [-2.36, -3.68, 15.88], [-0.01, -1.23, 16.71], [-1.16, -4.43, 16.99], [-3.55, -2.94, 16.99], [-3.53, -0.48, 18.36], [-1.14, -1.97, 18.36], [-4.69, -3.68, 18.63], [-2.34, -1.23, 19.47], [-3.36, -2.77, 19.89], [-1.35, -4.59, 19.89], [-1.33, -2.14, 21.1], [-3.35, -0.32, 21.1], [-2.36, -3.68, 21.53], [-0.01, -1.23, 22.36], [-1.16, -4.43, 22.64], [-3.55, -2.94, 22.64], [-3.54, -0.49, 24.01], [-1.15, -1.97, 24.02], [-4.67, -3.68, 24.32], [-2.34, -1.22, 25.13], [-3.35, -2.76, 25.58], [-1.34, -4.58, 25.54], [-1.28, -2.13, 26.77], [-3.38, -0.3, 26.77], [-2.31, -3.66, 27.23], [0.02, -1.23, 28.0], [-1.17, -4.5, 28.28], [-3.42, -2.85, 28.39], [1.16, -5.24, 7.01], [-5.92, -7.02, 7.01], [-0.07, -8.58, 7.56], [2.27, -6.13, 8.07], [1.24, -7.62, 8.59], [3.28, -9.54, 8.59], [3.3, -7.08, 9.78], [1.26, -5.19, 9.77], [2.26, -8.59, 10.24], [-4.7, -6.13, 11.04], [3.45, -9.34, 11.35], [1.07, -7.84, 11.34], [1.09, -5.39, 12.7], [-5.84, -6.88, 12.7], [-0.07, -8.59, 12.98], [2.28, -6.13, 13.81], [1.26, -7.68, 14.24], [3.27, -9.5, 14.24], [-6.03, -7.04, 15.45], [1.28, -5.23, 15.45], [2.26, -8.59, 15.88], [-4.7, -6.13, 16.71], [3.46, -9.33, 16.99], [1.07, -7.84, 16.99], [1.09, -5.39, 18.36], [-5.84, -6.88, 18.36], [-0.07, -8.59, 18.63], [2.28, -6.13, 19.47], [1.26, -7.68, 19.89], [3.27, -9.5, 19.89], [-6.03, -7.04, 21.1], [1.28, -5.23, 21.1], [2.26, -8.59, 21.53], [-4.7, -6.13, 22.36], [3.46, -9.33, 22.64], [1.07, -7.84, 22.64], [1.09, -5.38, 24.05], [-5.84, -6.88, 24.0], [-0.05, -8.58, 24.28], [2.29, -6.16, 25.13], [1.25, -7.68, 25.55], [3.26, -9.5, 25.53], [3.31, -7.07, 26.74], [1.29, -5.23, 26.83], [2.25, -8.6, 27.23], [-4.75, -6.11, 27.88], [3.41, -9.44, 28.25], [1.18, -7.73, 28.34], [-8.12, -0.33, 7.01], [-5.89, -2.11, 7.01], [-0.03, -3.67, 7.56], [-7.0, -1.22, 8.07], [-8.04, -2.71, 8.59], [-6.0, -4.63, 8.59], [-5.98, -2.17, 9.78], [-8.02, -0.28, 9.77], [-7.01, -3.68, 10.24], [-4.67, -1.23, 11.04], [-5.83, -4.43, 11.35], [1.11, -2.93, 11.34], [-8.19, -0.48, 12.7], [-5.8, -1.97, 12.7], [-0.03, -3.68, 12.98], [-7.0, -1.23, 13.81], [1.29, -2.77, 14.24], [-6.01, -4.59, 14.24], [-5.99, -2.14, 15.45], [-8.0, -0.32, 15.45], [-7.02, -3.68, 15.88], [-4.67, -1.23, 16.71], [-5.82, -4.43, 16.99], [1.1, -2.94, 16.99], [-8.19, -0.48, 18.36], [-5.8, -1.97, 18.36], [-0.03, -3.68, 18.63], [-7.0, -1.23, 19.47], [1.29, -2.77, 19.89], [-6.01, -4.59, 19.89], [-5.99, -2.14, 21.1], [-8.0, -0.32, 21.1], [-7.02, -3.68, 21.53], [-4.67, -1.23, 22.36], [-5.82, -4.43, 22.64], [1.1, -2.94, 22.64], [-8.18, -0.49, 24.04], [-5.8, -1.97, 24.03], [-0.03, -3.67, 24.28], [-6.98, -1.22, 25.14], [1.31, -2.77, 25.57], [-5.98, -4.62, 25.59], [-5.95, -2.12, 26.79], [-8.0, -0.3, 26.78], [-7.03, -3.66, 27.16], [-4.63, -1.23, 28.05], [-5.82, -4.4, 28.42], [1.17, -2.9, 28.3], [-3.5, -5.24, 7.01], [-1.27, -7.02, 7.01], [-4.73, -8.58, 7.56], [-2.38, -6.13, 8.07], [-3.42, -7.62, 8.59], [-1.38, -9.54, 8.59], [-1.36, -7.08, 9.78], [-3.4, -5.19, 9.77], [-2.39, -8.59, 10.24], [-0.05, -6.13, 11.04], [-1.21, -9.34, 11.35], [-3.59, -7.84, 11.34], [-3.57, -5.39, 12.7], [-1.18, -6.88, 12.7], [-4.72, -8.59, 12.98], [-2.38, -6.13, 13.81], [-3.4, -7.68, 14.24], [-1.39, -9.5, 14.24], [-1.37, -7.04, 15.45], [-3.38, -5.23, 15.45], [-2.39, -8.59, 15.88], [-0.05, -6.13, 16.71], [-1.2, -9.33, 16.99], [-3.59, -7.84, 16.99], [-3.57, -5.39, 18.36], [-1.18, -6.88, 18.36], [-4.72, -8.59, 18.63], [-2.38, -6.13, 19.47], [-3.4, -7.68, 19.89], [-1.39, -9.5, 19.89], [-1.37, -7.04, 21.1], [-3.38, -5.23, 21.1], [-2.39, -8.59, 21.53], [-0.05, -6.13, 22.36], [-1.2, -9.33, 22.64], [-3.59, -7.84, 22.64], [-3.56, -5.38, 24.02], [-1.18, -6.87, 24.03], [-4.72, -8.58, 24.31], [-2.36, -6.1, 25.13], [-3.4, -7.64, 25.57], [-1.39, -9.47, 25.53], [-1.34, -7.02, 26.78], [-3.38, -5.19, 26.78], [-2.35, -8.57, 27.15], [-0.04, -6.15, 28.1], [-1.19, -9.33, 28.23], [-3.51, -7.74, 28.37], [-1.52, -9.77, 40.94], [1.88, -6.64, 40.87], [-3.69, -8.84, 41.0], [-0.29, -7.67, 40.34], [2.34, -8.43, 39.47], [-6.71, -0.54, 38.79], [0.21, -9.47, 38.6], [-4.36, -9.37, 38.52], [2.44, -8.41, 37.06], [-2.07, -8.52, 37.0], [0.16, -7.48, 36.88], [-4.34, -9.41, 36.18], [-6.21, -0.47, 35.41], [1.59, -8.89, 34.73], [-8.51, -1.4, 34.64], [-0.7, -7.93, 34.53], [-6.34, -0.41, 33.09], [1.58, -6.97, 32.93], [-3.97, -9.3, 32.84], [-0.58, -8.05, 32.1], [2.03, -8.87, 31.25], [-7.07, -1.06, 30.73], [-4.75, -0.12, 30.76], [-4.7, -9.84, 30.68], [-4.57, -3.22, 40.94], [-1.17, -0.1, 40.87], [-6.75, -2.3, 41.0], [-3.34, -1.13, 40.34], [-0.72, -1.88, 39.47], [-5.18, -3.81, 38.79], [-2.84, -2.93, 38.6], [-7.42, -2.83, 38.52], [-0.62, -1.87, 37.06], [-5.13, -1.97, 37.0], [-2.9, -0.94, 36.88], [-7.4, -2.87, 36.18], [-4.69, -3.74, 35.41], [-1.49, -2.35, 34.75], [-7.0, -4.66, 34.61], [-3.82, -1.39, 34.57], [-4.8, -3.74, 33.1], [-1.52, -0.44, 33.08], [-7.05, -2.76, 32.86], [-3.64, -1.5, 32.18], [-1.17, -2.21, 31.27], [-5.67, -4.42, 30.22], [-3.47, -3.28, 30.69], [-7.77, -3.42, 30.78], [-3.04, -6.5, 40.94], [0.35, -3.37, 40.87], [-5.22, -5.57, 41.0], [-1.81, -4.4, 40.34], [0.81, -5.16, 39.47], [-3.65, -7.08, 38.79], [-1.32, -6.2, 38.6], [-5.89, -6.1, 38.52], [0.91, -5.14, 37.06], [-3.6, -5.24, 37.0], [-1.37, -4.21, 36.88], [-5.87, -6.14, 36.18], [-3.16, -7.01, 35.41], [0.06, -5.62, 34.69], [-5.46, -7.95, 34.63], [-2.28, -4.67, 34.57], [-3.29, -6.99, 33.11], [-0.11, -3.64, 33.04], [-5.49, -6.04, 32.78], [-2.27, -4.69, 32.12], [0.4, -5.49, 31.33], [-3.75, -7.72, 30.15], [-1.73, -6.54, 30.8], [-5.91, -6.83, 30.6]], "largest_force_eV_per_A": 0.032}, "run_times": ["structure search with the learned potential PET-MAD and D3 (264 atoms): 553 s on 16 vCPUs (AMD EPYC).", "r²SCAN+rVV10 potentials and edges of a bulk crystal in our DFT code (12 atoms): 5 s on 16 vCPUs (AMD EPYC).", "HSE06 band edges of a bulk crystal in our DFT code (12 atoms): 13 s on 16 vCPUs (AMD EPYC).", "r²SCAN+rVV10 relaxation of a slab in our DFT code, 3 runs (72 to 264 atoms): 136 to 1,025 s each on 16 vCPUs (AMD EPYC, Intel Xeon).", "r²SCAN+rVV10 single point of a slab in our DFT code (264 atoms): 374 s on 60 vCPUs (Intel Xeon).", "r²SCAN+rVV10 single point of a slab in our DFT code, 2 runs (72 to 192 atoms): 72 to 330 s each on 16 vCPUs (AMD EPYC)."]}